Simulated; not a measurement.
{"formula": "CaPt5Sb2", "space_group": "Immm", "property": "orbital make-up of the electronic states", "method": {"name": "r²SCAN, with Löwdin's projections of the states", "program": "our DFT code", "known_error": "In our tests on 61 crystals, our DFT code and VASP agreed within 0.05 eV on a centre and 1 point on a share nine times in ten, but another choice of orbitals often changes a share by 10 to 60% of itself, and typically moves a centre by 0.1 eV, or by 0.3 for an early metal's d and 0.7 for a metal's p."}, "notes": ["Our DFT code projects the states on free atoms' orbitals, made orthogonal by Löwdin's method, and our own script averages over energy, so counts and shares are approximate.", "A shell's centre is the mean energy of the middle 80% of its filled states, over all its element's atoms, and its marks are the means around their 10% and 90% points. Its count includes its share of the bonds, so a formally empty shell has one too.", "Energies are from the Fermi level, and states are counted down to −12 eV, or −17 for Sb 5s and Sb 5p. A shell may have gaps between its marks, so its centre is a mean and needn't be a level. Weight in a distant band can pull a mark far out, and the centre too.", "Densities of states are of both spins, and are converged to about 5%, except beside narrow peaks and in dips. Those at the Fermi level are averaged over about 0.1 eV, so beside a steep edge they take in its tail.", "The rest of the states lies in shells that aren't named, such as most elements' outer s, or in no orbital, as between the atoms. Most metals' empty p shells aren't projected on, so their neighbours' counts and shares take in part of that weight.", "The empty d shell of Ca is projected on for the shares, and not for the counts.", "The d shell of Ca is wide enough to take in part of the neighbours' states, so its weight at the Fermi level can be too high.", "These states are calculated without spin–orbit coupling, which would split Pt 5d and Sb 5p."], "structure": {"cell": {"a": 4.055, "b": 7.266, "c": 10.636}, "sites": [["Ca", "2a", 0, 0, 0], ["Pt", "2d", 0.5, 0, 0.5], ["Pt", "8l", 0, 0.1967, 0.3695], ["Sb", "4j", 0.5, 0, 0.2513]], "relaxed_in": "r²SCAN", "starting_structure": "a guess, made by putting other elements into a known structure and scaling its cell"}, "values": {"filled_shells": {"Pt 5d": {"electrons_per_atom": 9.1, "centre_eV": -3.37, "lower_mark_eV": -5.6, "upper_mark_eV": -1.3}, "Sb 5s": {"electrons_per_atom": 1.6, "centre_eV": -10.59, "lower_mark_eV": -12.0, "upper_mark_eV": -3.3}, "Sb 5p": {"electrons_per_atom": 3.4, "centre_eV": -4.79, "lower_mark_eV": -7.1, "upper_mark_eV": -0.9}}, "states_at_the_fermi_level_per_eV_per_atom": 0.74, "mean_states_per_eV_per_atom_in_ranges_from_the_fermi_level": {"−1.5 to 0 eV": 0.63, "−0.3 to 0 eV": 0.7, "0 to 0.3 eV": 0.52, "0 to 1.5 eV": 0.4}, "shares_at_the_fermi_level_percent": {"Pt 5d": 57, "Sb 5p": 22, "Ca 3d": 4, "Sb 5s": 2, "the rest": 15}, "states_at_the_fermi_level_per_eV_per_atom_of_its_element": {"Ca 3d": 0.25, "Pt 5d": 0.68, "Sb 5s": 0.074, "Sb 5p": 0.64}}, "ground_state": {"method": "r²SCAN", "program": "our DFT code", "energy_above_hull_meV_per_atom": 137, "magnetic_order": "none"}, "notes_on_the_results": {"notes": ["Within 1.5 eV of the Fermi level the density of states, per eV and atom and averaged over about 0.1 eV, is highest (0.94) at −1.30 eV. Within 1.5 eV of the Fermi level it is lowest (0.29) at the upper end of that range."]}, "run_times": {"this_property": ["Our DFT code, r²SCAN single point with density of states, 2 runs (8 atoms, 10×10×10 k-mesh, 19×19×19 k-mesh for the density of states): 63 to 68 s each on 16 vCPUs (AMD EPYC).", "Of these, the runs added for the analysis of the shells (methods run: r²SCAN) used 17 vCPU-minutes.", "Of these, the runs added for the analysis of the Fermi level (methods run: r²SCAN) used 18 vCPU-minutes.", "A calculation may also rest on runs that weren't added for it."]}}